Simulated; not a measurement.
{"property": "local vibrational modes of a defect", "host": "4H-SiC", "formula": "SiC", "defect": "As on a site of Si paired with O on a site of C", "symbol": "As_Si–O_C", "charge": "+1", "space_group_of_the_host": "P6_3mc", "series": ["Local modes of O on a site of C paired with another defect, in 4H-SiC", "Local modes of As_Si–O_C in 4H-SiC, by charge", "Local modes of As_Si–O_C(+1) across hosts"], "method": "Every value is calculated by DFT, and not measured, in the plane-wave PAW program VASP 6.6.1, and is in the meta-GGA r²SCAN unless it's under another method's name. The cell has 96 sites, on the lattice of r²SCAN in our DFT code, with one mean-value k-point, a cutoff of 500 eV and the PAW files As_GW, C_GW_new, O_GW_new and Si. Its charge has a uniform background, and its forces no correction for that. Each run began with a rough one in PBEsol, from neutral atoms, whose mismatch in charge can set off a BRMIX warning there. The form and spin that it starts from were the lowest at this charge in HSE06, in a search of many sites, shapes and spins in our DFT code, on an earlier build, in which this charge is stable for some Fermi levels. That leaves out states whose carrier spreads into the host's bands. Such a search misses a lower form in about 4% of cases. r²SCAN relaxed that start, and moved the light atom (O#1) by ±0.02 Å along three axes. The other force constants began as the perfect supercell's in r²SCAN, with guessed springs for new bonds. Those that a local mode needs were then calculated, by further moves along it, until at least 95% of it lay along calculated moves. That analysis is by our own code. To compare methods, the screened hybrid HSE06 and the GGAs PBEsol and RPBE were each set to relax the defect in that cell, and to move one light atom there along its stiffest axis. All keep that one lattice. Each method's own would change its values. There is no dispersion term, spin–orbit coupling, temperature or zero-point expansion of the lattice.", "lab_check": "For modes of heavier atoms, r²SCAN passed a check against 45 measured lines in semiconductors, with none in an oxide. It found no mode for one. Its harmonic values of the rest were 2.0% off on average and 9% at worst, and its changes between defects in one host were 8% off, with the right sign in 269 of the 270 that were over 3%. HSE06 was about 2% off, and PBEsol and RPBE 3 to 4% too low. Over both H and heavier atoms, 45 isotope shifts were 4.6% off. Most of the measured lines were read in abstracts, reviews and tables, and no mode in a gap of the host's bands was among them.", "known_error": "In 95 defects in oxides, nitrides and other crystals with wide gaps, a cell of about twice this size changed local modes by 0.5% on average and 2.6% at most, but for one that relaxed otherwise. A 2×2×2 k-mesh changed those of about 120 defects by 0.2% on average and 3% at most. Harder PAW files at 950 eV changed 115 defects' modes by 0.5% on average and 7% at most. Moving every atom changed three defects' by at most 0.2%. A mode near a band's edge can count as local in one cell and not in another, and one can be missed if it's weakly localised, above all in a gap, or if it lies mostly on a displaced neighbour. Under 1,000 cm⁻¹ HSE06's values, which come from its forces, are now and then rough. ", "definitions": "A local mode here lies outside the perfect crystal's phonon bands (over 1% above their top, or in a gap and 2.5% clear of them), and has at least 30% of its kinetic energy on the light atoms and their neighbours. The defect's other atoms may have modes of their own, which are given apart, and only where they were calculated and lie over 2% above the bands. The point group is that of the atoms within about 3 Å of the defect, to 0.05 Å. Modes that it makes degenerate are given as one, at their mean, since the cell's shape and its k-points can split them, and can lower the point group too. Wavenumbers are harmonic unless they're called anharmonic, and are for each element's commonest isotope. Whether a mode shows in infrared absorption or Raman scattering isn't calculated. A light atom's force constants and own wavenumbers are with every other atom held, along its three principal axes, and aren't lines of a spectrum. Its quartiles are those of the wavenumbers among which its kinetic energy along that axis is shared once all atoms move. Inside the host's bands these are rough, since they rest mostly on the perfect crystal's force constants, and are no sharp lines. A small v is a vacancy.", "structure_in_r²SCAN": {"shape": "One O lies 0.70 Å from a 4-fold site of C, with 3 Si at 1.78 to 1.83 Å. One As lies on a 4-fold site of Si, with 3 C at 1.95 to 1.97 Å. Those two atoms are 2.63 Å apart.", "point_group": "Cs", "atoms_Å": {"O#1": "0.000 0.000 0.000", "Si#2": "0.469 -0.270 -1.699", "Si#3": "0.492 1.527 0.877", "Si#4": "-1.078 -1.188 0.876", "As#5": "2.118 -1.219 0.966"}, "largest_force_left_eV/Å": 0.004}, "electrons_in_r²SCAN": {"net_spin_μB": 0, "least_gap_within_one_spin_at_the_k_point_eV": 2.4, "energies_of_other_net_spins_above_it_unrelaxed_eV": {"2 μB": 2.43}}, "top_of_the_host's_phonon_bands_in_r²SCAN": "956 cm⁻¹, from the force constants of a perfect cell of 160 sites. Those lack the long-range field of the longest longitudinal optical waves, which may lie higher, or in a gap. Without that field a gap among the optical bands can also close, and a mode in it then isn't listed.", "local_modes": "In r²SCAN none was found about O#1, whose motion is shared among the host's own modes, or only weakly localised.", "light_atoms_in_r²SCAN": [{"atom": "O#1", "neighbours_Å": {"Si#2": 1.783, "Si#4": 1.827, "Si#3": 1.828}, "principal_axes": [{"axis": "-0.34 0.20 0.92", "force_constant_eV/Å²": 17.4, "own_wavenumber_cm⁻¹": 544, "quartiles_cm⁻¹": [480, 570, 600]}, {"axis": "0.50 0.87 0.00", "force_constant_eV/Å²": 16.1, "own_wavenumber_cm⁻¹": 524, "quartiles_cm⁻¹": [430, 530, 560]}, {"axis": "0.79 -0.46 0.40", "force_constant_eV/Å²": 11.9, "own_wavenumber_cm⁻¹": 450, "quartiles_cm⁻¹": [420, 460, 460]}]}], "own_wavenumber_of_O#1_along_its_stiffest_axis": {"by_method_cm⁻¹": {"r²SCAN": 544, "HSE06": 549, "PBEsol": 536, "RPBE": 534}, "methods'_range_as_%_of_their_mean": 2.8}, "bonds_by_method_Å": {"mean from O#1 to Si#2, Si#4 and Si#3": {"r²SCAN": 1.813, "HSE06": 1.811, "PBEsol": 1.817, "RPBE": 1.822}}, "host_crystal": {"primitive_cell_Å": ["3.0779 0.0000 0.0000", "-1.5390 2.6655 0.0000", "0.0000 0.0000 10.0772"], "supercell_matrices": {"96 sites": [[4, 2, 0], [-2, 2, 0], [1, 2, 1]]}}, "run_times": ["r²SCAN relaxation, force constants and local modes, in VASP, in the small cell (96 atoms): 803 s on 16 vCPUs (AMD EPYC).", "HSE06 relaxation and displacements, in VASP, in the small cell (96 atoms): 590 s on 32 vCPUs (AMD EPYC).", "PBEsol relaxation and displacements, in VASP, in the small cell (96 atoms): 135 s on 16 vCPUs (AMD EPYC).", "RPBE relaxation and displacements, in VASP, in the small cell (96 atoms): 237 s on 16 vCPUs (AMD EPYC).", "r²SCAN single point at another spin, in VASP, in the small cell (96 atoms): 124 s on 16 vCPUs (Intel Xeon)."]}